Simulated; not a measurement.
{"material": "P4/nmm LiOH(001) on I4mm BaSrTi₂O₆(110) [perovskite (100)]", "family": "junctions of semiconductors and insulators", "design": {"substrate": "BaSrTi2O6", "film": "LiOH", "fit": 1}, "method": "One abrupt interface between two stoichiometric slabs in vacuum, at 0 K, with the film strained to the substrate. Indices are on the axes of each space group's standard setting. Each crystal was relaxed beforehand in r²SCAN+rVV10 in VASP. The learned potential PET-MAD ranked its faces and endings, and with D3 chose the arrangement, and but for magnetic metals and some other magnets set the film's thinning and inner displacements and each slab's far face, which DFT holds as they are. r²SCAN+rVV10 in our DFT code (PAW, 480 eV, dipole correction) relaxed up to 6 Å on each side of the interface, and the same atoms of each slab alone, for up to three pairs of endings. The values are those of the pair with the highest work of separation less the cost of its two cuts, which is the potential's less what the bare slabs gain in DFT. Band edges are those of the unstrained bulk crystals in HSE06, plus any spin–orbit shift from r²SCAN in VASP, lined up by the atoms' potentials in each slab's middle, and followed to the interface along any field there.", "check_against_measurements": {"summary": "The valence offsets were compared with published measurements on 103 pairs, whatever face was measured, and the conduction offsets on 40, many of them derived from measured gaps. They were 0.91 and 0.93 eV off (root mean square). Half of the valence offsets were within 0.38 eV, but 19 missed by over 1 eV, and the worst by 3.9 eV. Sorted afterwards, those with a face that is said to be made neutral by a partly filled plane, or with a warning of a field, did no better than predicting no change, and those with a gap of over 6 eV were about 1.2 eV off. The work and the dipole are unchecked. About a fifth of the library was added after this comparison: most of its magnets, ordered alloys and semimetals, every crystal of over 24 atoms, and those with Pr, Nd or a noble gas.", "properties": {"valence offset": {"bar": "missed, with a mean error in a change of 0.92 eV, against a bar of 0.35 and 1.76 for predicting no change", "least_change_taken_as_resolved": "0.95 eV"}, "conduction offset": {"bar": "missed, with a mean error in a change of 0.70 eV, against a bar of 0.35 and 1.42 for predicting no change", "least_change_taken_as_resolved": "0.95 eV"}}}, "known_limit": "Our DFT code often warns that a k-mesh, which is shifted off Γ, lacks the crystal's symmetry. For 107 bulk crystals with that warning, the HSE06 gaps were within 0.1 eV of VASP's. Its effect on the slabs is untested.", "warnings": ["BaSrTi₂O₆ is a small ordered cell, which stands for a crystal whose mixed atoms are usually disordered. Its gap and band edges may differ from a random one's by a few tenths of an eV.", "Nothing tests how far the two crystals would react in time, or whether this interface could be grown. Other faces, endings or oxygen contents can give very different values."], "substrate": {"formula": "BaSrTi2O6", "space_group": "I4mm", "lattice_lengths_A": [5.577, 5.577, 7.928], "face": "(110)", "cells_in_the_ending": 1, "outer_planes_before_relaxing": "Ti₂O₄, BaSrO₂ at 2.0 Å", "on_the_relaxed_bare_face": "each element's outermost atom lies at a depth of 0.0 Å for O, 0.1 Å for Ti, 1.8 Å for Sr and 1.9 Å for Ba", "hse06_gap_eV": 3.31, "r2scan_rvv10_gap_without_spin_orbit_coupling_eV": 2.23, "spin_orbit_coupling_included": true, "bare_ionisation_energy_eV": 7.3, "bare_electron_affinity_eV": 3.99}, "film": {"formula": "LiOH", "space_group": "P4/nmm", "lattice_lengths_A": [3.505, 3.505, 4.086], "face": "(001)", "cells_in_the_ending": 1, "outer_planes_before_relaxing": "H, O at 1.0 Å, Li₂ at 1.8 Å, O at 2.6 Å", "on_the_relaxed_bare_face": "each element's outermost atom lies at a depth of 0.0 Å for H, 1.0 Å for O and 1.8 Å for Li", "note": "The lattice lengths are the unstrained crystal's, and the bare levels the strained film's.", "hse06_gap_eV": 6.19, "r2scan_rvv10_gap_without_spin_orbit_coupling_eV": 4.93, "spin_orbit_coupling_included": false, "bare_ionisation_energy_eV": 6.03, "bare_electron_affinity_eV": -0.16}, "fit": "5 cells of LiOH(001) on 2 of BaSrTi₂O₆(110), with [2-10] along [1-10], in 62.5 Å² and 250 atoms; the film is strained by +1.2% and +0.7% in the plane and −0.7% along its normal", "values": {"valence_offset_eV": -1.09, "conduction_offset_eV": 1.79, "work_of_separation_J_per_m2": 0.66, "shortest_distance_across_A": 1.55, "interface_dipole_eV": -2.35, "alignment": "straddling (type I), with the lower conduction edge in BaSrTi₂O₆ and the higher valence edge in BaSrTi₂O₆"}, "standard_errors": {"work_of_separation_J_per_m2": 0.02, "valence_offset_eV": 0.51, "conduction_offset_eV": 0.51, "interface_dipole_eV": 1.05, "shortest_distance_across_A": 0.03}, "definitions": {"valence_offset_eV": "The film's valence edge less the substrate's.", "conduction_offset_eV": "The film's conduction edge less the substrate's.", "work_of_separation_J_per_m2": "The energy to part the interface into two relaxed slabs, with the film still strained.", "shortest_distance_across_A": "The shortest distance between an atom of the substrate and one of the film.", "interface_dipole_eV": "How far joining raises the film's levels against the substrate's, from where a common vacuum level puts them.", "standard_errors": "Rough allowances for tied endings, a field in a slab, charge in r²SCAN's bands or a semimetal's gap on the k-mesh. They aren't statistical, and leave out the method's own error."}, "search": ["the learned potential PET-MAD, with D3's dispersion, relaxed 32 placings of 2 pairs of endings, and has a work of separation of 0.76 J/m² for this one", "BaSrTi₂O₆ ends, before relaxing and in one cell of its face, in Ti₂O₄, BaSrO₂ at 2.0 Å", "LiOH ends, before relaxing and in one cell of its face, in H, O at 1.0 Å, Li₂ at 1.8 Å, O at 2.6 Å", "BaSrTi₂O₆'s indices are on its ordered cell's axes, and its (110) is the (100) face of its parent perovskite"], "other_endings": ["in the same DFT with BaSrTi₂O₆ ending in BaSrO₂, Ti₂O₄ at 2.0 Å, which ranks 0.04 J/m² behind: valence offset −2.11 eV, conduction offset +0.77 eV, dipole −0.26 eV and work of separation 0.63 J/m², with a bare ionisation energy of 4.18 eV for BaSrTi₂O₆ and H–O nearest across (its joined cell's furthest atom, of H, moved 1.02 Å)", "another pair of endings ties with the first, in this ranking or in the potential's alone, so its values could have come first"], "bonding": "shortest distance across 1.55 Å (H–O, the film's atom first); contacts within 1.17 times their covalent radii and 0.7 Å of both atoms' shortest: H–Ti 6.4 per nm² at 2.16–2.18 Å, O–Ti 6.4 per nm² at 2.28–2.32 Å", "structure": {"cell_A": [[5.563, 5.591, 0.0], [-5.62, 5.591, 0.0], [0.0, 0.0, 51.84]], "symbols": "Ba Sr O O O Ti Ti O O O Ba Sr O O O Ti Ti O O O Ba Sr O O O Ti Ti O O O Ba Sr O O O Ti Ti O O O Ba Sr O O O Ti Ti O O O Ba Sr O O O Ti Ti O O O Ba Sr O O O Ti Ti O O O Ba Sr O O O Ti Ti O O O Ba Sr O O O Ti Ti O O O Ba Sr O O O Ti Ti O O O H O Li Li O H H O Li Li O H H O Li Li O H H O Li Li O H H O Li Li O H H O Li Li O H H O Li Li O H H O Li Li O H H O Li Li O H H O Li Li O H H O Li Li O H H O Li Li O H H O Li Li O H H O Li Li O H H O Li Li O H H O Li Li O H H O Li Li O H H O Li Li O H H O Li Li O H H O Li Li O H H O Li Li O H H O Li Li O H H O Li Li O H H O Li Li O H H O Li Li O H", "substrate_atoms": 100, "positions_from_the_learned_potential_A": [[2.77, 2.82, 6.63], [-0.03, 5.6, 6.92], [-2.9, 5.63, 6.64], [-0.08, 8.46, 6.64], [1.34, 4.23, 8.58], [2.76, 5.6, 8.54], [-0.01, 2.8, 8.54], [4.12, 4.24, 8.56], [1.35, 1.45, 8.57], [-1.47, 7.03, 8.55], [-0.05, 5.61, 10.6], [2.78, 2.81, 10.59], [-0.11, 8.43, 10.57], [-2.87, 5.65, 10.57], [-1.49, 7.04, 12.52], [-0.01, 2.79, 12.52], [2.77, 5.59, 12.52], [1.33, 1.46, 12.52], [4.11, 4.25, 12.52], [1.32, 4.25, 12.53], [2.76, 2.82, 14.5], [-0.04, 5.6, 14.5], [-2.88, 5.64, 14.5], [-0.09, 8.44, 14.5], [1.32, 4.25, 16.46], [2.77, 5.59, 16.47], [-0.01, 2.79, 16.47], [4.11, 4.25, 16.47], [1.33, 1.46, 16.47], [-1.49, 7.04, 16.47], [-0.05, 5.62, 18.44], [2.77, 2.8, 18.44], [-0.1, 8.44, 18.44], [-2.87, 5.65, 18.44], [-1.51, 7.04, 20.36], [0.03, 2.82, 20.4], [2.81, 5.6, 20.37], [1.3, 1.46, 20.44], [4.09, 4.25, 20.41], [1.3, 4.22, 20.38], [2.77, 2.81, 22.4], [-0.04, 5.61, 22.41], [-2.75, 5.68, 22.38], [-0.07, 8.33, 22.38], [1.26, 4.23, 24.42], [2.8, 5.57, 24.21], [0.03, 2.9, 24.3], [4.16, 4.24, 24.16], [1.22, 1.52, 24.19], [-1.44, 7.09, 24.42], [-2.82, 2.82, 6.63], [0.0, 0.01, 6.92], [2.69, 5.63, 6.64], [-0.05, 2.87, 6.64], [1.31, 9.82, 8.58], [-2.83, 5.6, 8.54], [-0.04, 8.4, 8.54], [-1.47, 4.24, 8.56], [1.32, 7.04, 8.57], [4.12, 7.03, 8.55], [-0.02, 0.02, 10.6], [-2.81, 2.81, 10.59], [-0.08, 2.84, 10.57], [2.72, 5.65, 10.57], [-1.46, 1.45, 12.52], [-0.04, 8.39, 12.52], [-2.82, 5.59, 12.52], [1.3, 7.05, 12.52], [-1.48, 4.25, 12.52], [1.29, 9.84, 12.53], [-2.83, 2.82, 14.5], [5.56, 5.6, 14.5], [2.71, 5.64, 14.5], [-0.06, 2.85, 14.5], [1.29, 9.84, 16.46], [-2.82, 5.59, 16.47], [-0.04, 8.39, 16.47], [-1.48, 4.25, 16.47], [1.3, 7.05, 16.47], [-1.46, 1.45, 16.47], [5.54, 5.62, 18.44], [2.75, 8.39, 18.44], [-0.07, 2.84, 18.44], [2.72, 5.65, 18.44], [4.07, 7.02, 20.42], [-0.0, 8.39, 20.41], [-2.78, 5.6, 20.4], [1.3, 7.05, 20.37], [-1.52, 4.24, 20.36], [1.27, 9.84, 20.44], [2.72, 8.42, 22.41], [0.01, 0.02, 22.49], [2.59, 5.59, 22.36], [-0.12, 2.97, 22.38], [-4.21, 4.35, 24.19], [-2.8, 5.55, 24.3], [-0.06, 8.25, 24.31], [-1.51, 4.31, 24.43], [1.29, 6.99, 24.35], [4.01, 6.94, 24.2], [-2.27, 4.48, 45.21], [-2.27, 4.49, 44.25], [-3.95, 5.05, 43.43], [-2.82, 2.81, 43.42], [1.07, 8.97, 42.6], [1.06, 8.96, 41.64], [-2.26, 4.48, 41.19], [-2.25, 4.48, 40.23], [-3.93, 5.04, 39.4], [-2.8, 2.8, 39.4], [1.08, 8.96, 38.57], [1.08, 8.96, 37.6], [-2.25, 4.48, 37.13], [-2.25, 4.48, 36.17], [-3.93, 5.04, 35.34], [-2.8, 2.8, 35.34], [1.08, 8.96, 34.51], [1.08, 8.96, 33.55], [-2.25, 4.48, 33.07], [-2.25, 4.48, 32.11], [-3.93, 5.04, 31.28], [-2.8, 2.8, 31.28], [1.08, 8.96, 30.45], [0.99, 8.93, 29.5], [-2.39, 4.07, 28.92], [-2.34, 4.3, 27.99], [-4.04, 4.91, 27.44], [-2.82, 2.82, 26.84], [0.59, 8.95, 26.33], [0.99, 9.57, 25.66], [1.09, 3.37, 45.21], [1.09, 3.37, 44.25], [-0.59, 3.94, 43.43], [0.54, 1.7, 43.42], [-1.14, 2.26, 42.6], [-1.15, 2.25, 41.64], [1.1, 3.36, 41.19], [1.11, 3.36, 40.23], [-0.57, 3.92, 39.4], [0.56, 1.69, 39.4], [-1.12, 2.25, 38.57], [-1.12, 2.25, 37.6], [1.11, 3.36, 37.13], [1.11, 3.36, 36.17], [-0.57, 3.92, 35.34], [0.56, 1.69, 35.34], [-1.12, 2.25, 34.51], [-1.12, 2.25, 33.55], [1.11, 3.36, 33.07], [1.11, 3.36, 32.11], [-0.57, 3.92, 31.28], [0.56, 1.69, 31.28], [-1.12, 2.25, 30.45], [-1.05, 2.28, 29.49], [1.46, 3.26, 29.0], [1.26, 3.3, 28.06], [-0.5, 3.9, 27.34], [0.69, 1.61, 27.44], [-0.68, 2.28, 26.32], [-1.14, 1.7, 25.66], [2.19, 6.72, 45.21], [2.2, 6.73, 44.25], [0.52, 7.29, 43.43], [1.64, 5.05, 43.42], [-0.03, 5.61, 42.6], [-0.04, 5.6, 41.64], [2.2, 6.71, 41.19], [2.21, 6.72, 40.23], [0.53, 7.28, 39.4], [1.66, 5.04, 39.4], [-0.02, 5.6, 38.57], [-0.02, 5.6, 37.6], [2.21, 6.72, 37.13], [2.21, 6.72, 36.17], [0.53, 7.28, 35.34], [1.66, 5.04, 35.34], [-0.02, 5.6, 34.51], [-0.02, 5.6, 33.55], [2.21, 6.72, 33.07], [2.21, 6.72, 32.11], [0.53, 7.28, 31.28], [1.66, 5.04, 31.28], [-0.02, 5.6, 30.45], [-0.04, 5.6, 29.49], [2.3, 7.19, 28.92], [2.27, 6.94, 28.0], [0.43, 7.31, 27.33], [1.68, 5.14, 27.34], [-0.02, 5.6, 26.74], [0.02, 5.57, 25.78], [-0.01, 0.01, 45.21], [-0.01, 0.02, 44.25], [3.88, 6.17, 43.43], [-0.62, 9.52, 43.42], [3.33, 4.49, 42.6], [3.32, 4.49, 41.64], [-0.0, 0.0, 41.19], [0.01, 0.01, 40.23], [3.89, 6.16, 39.4], [-0.6, 9.51, 39.4], [3.34, 4.48, 38.57], [3.34, 4.48, 37.6], [0.0, 0.01, 37.13], [0.01, 0.01, 36.17], [3.89, 6.16, 35.34], [-0.6, 9.51, 35.34], [3.34, 4.48, 34.51], [3.34, 4.48, 33.55], [0.0, 0.01, 33.07], [0.01, 0.01, 32.11], [3.89, 6.16, 31.28], [-0.6, 9.51, 31.28], [3.34, 4.48, 30.45], [3.3, 4.51, 29.49], [0.02, 0.05, 29.23], [0.02, 0.03, 28.27], [3.96, 6.28, 27.47], [-0.76, 9.59, 27.51], [3.34, 4.8, 26.49], [3.87, 4.44, 25.73], [-1.17, 7.84, 45.21], [-1.17, 7.85, 44.25], [2.78, 2.82, 43.43], [-1.72, 6.17, 43.42], [-3.4, 6.73, 42.6], [-3.41, 6.72, 41.64], [-1.16, 7.83, 41.19], [-1.15, 7.84, 40.23], [2.79, 2.81, 39.4], [-1.7, 6.16, 39.4], [-3.38, 6.72, 38.57], [-3.38, 6.72, 37.6], [-1.15, 7.84, 37.13], [-1.15, 7.84, 36.17], [2.79, 2.81, 35.34], [-1.7, 6.16, 35.34], [-3.38, 6.72, 34.51], [-3.38, 6.72, 33.55], [-1.15, 7.84, 33.07], [-1.15, 7.84, 32.11], [2.79, 2.81, 31.28], [-1.7, 6.16, 31.28], [-3.38, 6.72, 30.45], [-3.38, 6.66, 29.49], [-1.56, 7.84, 29.0], [-1.33, 7.87, 28.07], [2.8, 2.87, 26.97], [-1.75, 6.07, 27.29], [-3.4, 6.29, 26.31], [-3.97, 6.76, 25.64]], "relaxed_positions_A": [[2.77, 2.82, 6.63], [-0.03, 5.6, 6.92], [-2.9, 5.63, 6.64], [-0.08, 8.46, 6.64], [1.34, 4.23, 8.58], [2.76, 5.6, 8.54], [-0.01, 2.8, 8.54], [4.12, 4.24, 8.56], [1.35, 1.45, 8.57], [-1.47, 7.03, 8.55], [-0.05, 5.61, 10.6], [2.78, 2.81, 10.59], [-0.11, 8.43, 10.57], [-2.87, 5.65, 10.57], [-1.49, 7.04, 12.52], [-0.01, 2.79, 12.52], [2.77, 5.59, 12.52], [1.33, 1.46, 12.52], [4.11, 4.25, 12.52], [1.32, 4.25, 12.53], [2.76, 2.82, 14.5], [-0.04, 5.6, 14.5], [-2.88, 5.64, 14.5], [-0.09, 8.44, 14.5], [1.32, 4.25, 16.46], [2.77, 5.59, 16.47], [-0.01, 2.79, 16.47], [4.11, 4.25, 16.47], [1.33, 1.46, 16.47], [-1.49, 7.04, 16.47], [-0.05, 5.62, 18.44], [2.77, 2.8, 18.44], [-0.1, 8.44, 18.44], [-2.87, 5.65, 18.44], [-1.5, 7.04, 20.37], [0.02, 2.82, 20.4], [2.8, 5.61, 20.4], [1.31, 1.45, 20.44], [4.1, 4.24, 20.42], [1.31, 4.22, 20.38], [2.76, 2.83, 22.4], [-0.05, 5.62, 22.4], [-2.75, 5.68, 22.38], [-0.04, 8.31, 22.38], [1.27, 4.19, 24.4], [2.66, 5.7, 24.28], [0.02, 2.88, 24.28], [4.25, 4.16, 24.19], [1.24, 1.51, 24.18], [-1.4, 7.06, 24.41], [-2.82, 2.82, 6.63], [0.0, 0.01, 6.92], [2.69, 5.63, 6.64], [-0.05, 2.87, 6.64], [1.31, 9.82, 8.58], [-2.83, 5.6, 8.54], [-0.04, 8.4, 8.54], [-1.47, 4.24, 8.56], [1.32, 7.04, 8.57], [4.12, 7.03, 8.55], [-0.02, 0.02, 10.6], [-2.81, 2.81, 10.59], [-0.08, 2.84, 10.57], [2.72, 5.65, 10.57], [-1.46, 1.45, 12.52], [-0.04, 8.39, 12.52], [-2.82, 5.59, 12.52], [1.3, 7.05, 12.52], [-1.48, 4.25, 12.52], [1.29, 9.84, 12.53], [-2.83, 2.82, 14.5], [5.56, 5.6, 14.5], [2.71, 5.64, 14.5], [-0.06, 2.85, 14.5], [1.29, 9.84, 16.46], [-2.82, 5.59, 16.47], [-0.04, 8.39, 16.47], [-1.48, 4.25, 16.47], [1.3, 7.05, 16.47], [-1.46, 1.45, 16.47], [5.54, 5.62, 18.44], [2.75, 8.39, 18.44], [-0.07, 2.84, 18.44], [2.72, 5.65, 18.44], [4.08, 7.01, 20.43], [-0.01, 8.4, 20.4], [-2.79, 5.61, 20.4], [1.3, 7.05, 20.37], [-1.51, 4.24, 20.37], [1.28, 9.83, 20.44], [2.72, 8.42, 22.4], [-0.02, 0.03, 22.49], [2.6, 5.58, 22.37], [-0.12, 2.95, 22.38], [-4.18, 4.34, 24.18], [-2.79, 5.55, 24.28], [-0.16, 8.37, 24.28], [-1.49, 4.29, 24.41], [1.36, 6.95, 24.39], [4.06, 6.91, 24.19], [-2.28, 4.49, 45.28], [-2.28, 4.5, 44.33], [-3.96, 5.06, 43.5], [-2.83, 2.82, 43.5], [1.05, 8.97, 42.67], [1.04, 8.97, 41.71], [-2.28, 4.48, 41.26], [-2.27, 4.49, 40.3], [-3.95, 5.05, 39.47], [-2.82, 2.81, 39.47], [1.06, 8.96, 38.64], [1.06, 8.96, 37.68], [-2.27, 4.49, 37.21], [-2.27, 4.49, 36.24], [-3.95, 5.05, 35.42], [-2.82, 2.81, 35.41], [1.06, 8.96, 34.58], [1.06, 8.96, 33.62], [-2.27, 4.49, 33.15], [-2.27, 4.49, 32.18], [-3.95, 5.05, 31.36], [-2.82, 2.81, 31.35], [1.06, 8.96, 30.53], [0.97, 8.95, 29.57], [-2.4, 4.08, 28.95], [-2.36, 4.32, 28.02], [-4.06, 4.91, 27.43], [-2.82, 2.82, 26.86], [0.62, 8.97, 26.34], [1.05, 9.54, 25.65], [1.08, 3.37, 45.28], [1.08, 3.38, 44.33], [-0.6, 3.94, 43.5], [0.53, 1.7, 43.5], [-1.15, 2.26, 42.67], [-1.16, 2.26, 41.71], [1.09, 3.37, 41.26], [1.09, 3.37, 40.3], [-0.59, 3.93, 39.47], [0.54, 1.69, 39.47], [-1.14, 2.25, 38.64], [-1.14, 2.25, 37.68], [1.09, 3.37, 37.21], [1.09, 3.37, 36.24], [-0.59, 3.93, 35.42], [0.54, 1.69, 35.41], [-1.14, 2.25, 34.58], [-1.14, 2.25, 33.62], [1.09, 3.37, 33.15], [1.09, 3.37, 32.18], [-0.59, 3.93, 31.36], [0.54, 1.69, 31.35], [-1.14, 2.25, 30.53], [-1.05, 2.27, 29.57], [1.49, 3.27, 28.98], [1.26, 3.3, 28.05], [-0.52, 3.9, 27.34], [0.67, 1.61, 27.43], [-0.74, 2.27, 26.35], [-1.17, 1.7, 25.65], [2.18, 6.73, 45.28], [2.18, 6.74, 44.33], [0.5, 7.3, 43.5], [1.63, 5.06, 43.5], [-0.05, 5.62, 42.67], [-0.06, 5.61, 41.71], [2.19, 6.72, 41.26], [2.19, 6.73, 40.3], [0.51, 7.29, 39.47], [1.64, 5.05, 39.47], [-0.04, 5.61, 38.64], [-0.04, 5.61, 37.68], [2.19, 6.73, 37.21], [2.19, 6.73, 36.24], [0.51, 7.29, 35.42], [1.64, 5.05, 35.41], [-0.04, 5.61, 34.58], [-0.04, 5.61, 33.62], [2.19, 6.73, 33.15], [2.19, 6.73, 32.18], [0.51, 7.29, 31.36], [1.64, 5.05, 31.35], [-0.04, 5.61, 30.53], [-0.04, 5.61, 29.56], [2.29, 7.18, 28.96], [2.25, 6.93, 28.03], [0.42, 7.34, 27.33], [1.67, 5.14, 27.35], [-0.04, 5.61, 26.77], [-0.03, 5.6, 25.8], [-0.02, 0.02, 45.28], [-0.02, 0.03, 44.33], [3.86, 6.18, 43.5], [-0.63, 9.53, 43.5], [3.31, 4.5, 42.67], [3.3, 4.49, 41.71], [-0.02, 0.01, 41.26], [-0.01, 0.02, 40.3], [3.87, 6.17, 39.47], [-0.62, 9.52, 39.47], [3.32, 4.49, 38.64], [3.32, 4.49, 37.68], [-0.01, 0.02, 37.21], [-0.01, 0.02, 36.24], [3.87, 6.17, 35.42], [-0.62, 9.52, 35.41], [3.32, 4.49, 34.58], [3.32, 4.49, 33.62], [-0.01, 0.02, 33.15], [-0.01, 0.02, 32.18], [3.87, 6.17, 31.36], [-0.62, 9.52, 31.35], [3.32, 4.49, 30.53], [3.31, 4.56, 29.57], [-0.02, 0.03, 29.24], [-0.02, 0.03, 28.28], [3.95, 6.32, 27.44], [-0.78, 9.63, 27.44], [3.29, 4.9, 26.36], [3.85, 4.49, 25.65], [-1.18, 7.85, 45.28], [-1.18, 7.86, 44.33], [2.76, 2.83, 43.5], [-1.73, 6.18, 43.5], [-3.41, 6.74, 42.67], [-3.42, 6.73, 41.71], [-1.17, 7.84, 41.26], [-1.17, 7.84, 40.3], [2.77, 2.81, 39.47], [-1.72, 6.17, 39.47], [-3.4, 6.73, 38.64], [-3.4, 6.73, 37.68], [-1.17, 7.84, 37.21], [-1.17, 7.84, 36.24], [2.77, 2.81, 35.42], [-1.72, 6.17, 35.41], [-3.4, 6.73, 34.58], [-3.4, 6.73, 33.62], [-1.17, 7.84, 33.15], [-1.17, 7.84, 32.18], [2.77, 2.81, 31.36], [-1.72, 6.17, 31.35], [-3.4, 6.73, 30.53], [-3.39, 6.64, 29.57], [-1.6, 7.93, 28.97], [-1.36, 7.92, 28.04], [2.76, 2.83, 26.9], [-1.77, 6.09, 27.31], [-3.41, 6.32, 26.34], [-3.98, 6.76, 25.64]], "largest_force_eV_per_A": 0.045}, "run_times": ["structure search with the learned potential PET-MAD and D3 (250 atoms): 793 s on 16 vCPUs (AMD EPYC).", "r²SCAN+rVV10 potentials and edges of a bulk crystal in our DFT code, 2 runs (6 to 10 atoms): 3 to 10 s each on 16 vCPUs (AMD EPYC).", "HSE06 band edges of a bulk crystal in our DFT code, 2 runs (6 to 10 atoms): 5 to 11 s each on 16 vCPUs (AMD EPYC).", "r²SCAN+rVV10 relaxation of a slab in our DFT code, 5 runs (100 to 250 atoms): 52 to 412 s each on 16 vCPUs (AMD EPYC, Intel Xeon).", "r²SCAN+rVV10 single point of a slab in our DFT code, 5 runs (100 to 250 atoms): 40 to 1,063 s each on 16 vCPUs (AMD EPYC, Intel Xeon)."]}